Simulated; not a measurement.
{"property": "how strain changes a point defect's energies", "host": "wurtzite ZnO", "formula": "ZnO", "defect": "Al on a site of Zn paired with Cu on a site of Zn", "symbol": "Al_Zn–Cu_Zn", "method": "Plane-wave PAW DFT, in a supercell of 300 sites with one k-point at Γ, Gaussian smearing of 0.01 eV and no symmetry, at 0 K and without vibrations, dispersion or spin–orbit coupling. Each charge starts from its own lowest site, structure and spin, which a search of many sites, rebonded shapes and random moves had found in r²SCAN and HSE06, without strain and with an older build. HSE06 relaxed the atoms to 0.005 eV/Å without strain, and to 0.01 at each strain of the series. DD-r²SCAN, r²SCAN and HSEsol each moved the atoms again, without strain. Each method has its own lattice and elastic constants, and its cutoff's middle is 510 eV in HSE06, 570 eV in DD-r²SCAN, 570 eV in r²SCAN and 570 eV in HSEsol. DD-r²SCAN is a dielectric-dependent global hybrid on r²SCAN, whose 23.1% of exact exchange is the inverse of r²SCAN's optical permittivity. Each relaxed cell was searched for lower electronic states, with an open shell's net spin held. A strained one starts from the unstrained structure and magnetic order, so another form may come lower under strain. Dipoles come from the stress less the perfect supercell's, averaged over the defect's own symmetry. Charged formation energies have Kumagai and Oba's correction, with r²SCAN's static permittivity and its slope in the strain. Their dipoles take the band edge's own slope, in place of the program's estimated offset.", "known_error": "Against measurements, and as a share of their mean size, HSE06 missed the volumes of 12 dopants in Si, Ge, GaAs and diamond by 20% on average, the pressure shifts of 16 levels in Si, Ge, GaAs and InP by 19%, and the traceless dipoles of 6 defects in Si and diamond by 26%, with every clear sign right. Most of those levels' shifts are largely the band's own. No other host was checked, and so no oxide or nitride.", "definitions": "Strain and stress are positive in tension. The conventional cell's a lies along x and its b in the plane of x and y, and tensors are listed as xx, yy, zz, yz, xz and xy. The elastic dipole is minus the formation energy's slope in the strain, with the atoms' chemical potentials fixed. The relaxation volume is that energy's slope in the pressure, where 1 Å³ is 6.24 meV/GPa. It's the crystal's change of volume at a fixed number of sites. An atom's listed neighbours are only its nearest, and may leave out bonds that are over about a tenth longer. A charged defect's values depend on where its electrons go, and have the Fermi level tied to the valence band's top unless they name the conduction band. Where a strain splits either edge, dipoles and slopes take its mean, while the series takes the highest valence state and the lowest conduction one. Under biaxial strain the crystal is a film on the named plane with a free face, and under uniaxial stress a bar along the named direction with free sides, both by linear elasticity. Slopes are for the printed orientation under each equivalent plane or direction. The series takes at each sign the one that lowers the energy most, as if the defect could turn. Each charge is oriented and turned by itself, so the difference of two charges' printed slopes needn't be a level's. The values hold only for the printed form and its copies under the host's symmetry. Any form on an unlike site or along an unlike bond (basal instead of along c, or the reverse) wasn't strained, though it can lie close in energy and have slopes of the other sign.", "notes": ["In r²SCAN the dipole of the charge +1 has other axes than in HSE06, so that state has turned or taken another distortion.", "r²SCAN has no value for the charge 0, since its spin was shared out differently."], "host_crystal": {"space_group": "P6_3mc", "a_b_c_Å": {"HSE06": [3.249, 3.249, 5.221], "DD-r²SCAN": [3.226, 3.226, 5.176], "r²SCAN": [3.236, 3.236, 5.211], "HSEsol": [3.215, 3.215, 5.167]}, "volume_per_atom_Å3": {"HSE06": 11.94, "DD-r²SCAN": 11.66, "r²SCAN": 11.81, "HSEsol": 11.57}, "bulk_modulus_GPa": {"HSE06": 145, "DD-r²SCAN": 158, "r²SCAN": 150, "HSEsol": 158}, "elastic_constants_in_HSE06_GPa": {"C11": 213, "C12": 121, "C13": 105, "C33": 219, "C44": 43, "C66": 46}, "band_gap_eV": {"HSE06": 2.52, "DD-r²SCAN": 3.41, "r²SCAN": 1.26, "HSEsol": 2.48}, "gap_under_pressure_meV_per_GPa": {"HSE06": 16.1, "DD-r²SCAN": 15.4, "r²SCAN": 10.3, "HSEsol": 14.6}, "dipole_to_add_per_unit_charge_for_the_conduction_band_in_HSE06_eV": [1.6, 1.6, 3.6, 0.0, 0.0, 0.0]}, "states": [{"charge": 1, "net_spin_μB": 1, "structure_in_HSE06": {"point_group_within_0.04_Å": "m", "in_words": "One Al has 4 O at 1.78 to 1.80 Å, and lies on a site of Zn, which in the perfect crystal has 4 neighbours at a mean 1.98 Å. One Cu has 3 O at 1.92 to 1.93 Å and 1 O at 2.20 Å, and lies on a site of Zn, which in the perfect crystal has 4 neighbours at a mean 1.98 Å. The largest moments, in μB, are 0.79 on Cu.", "nearest_atoms_Å": ["Al -0.88 -0.51 -1.31", "Cu 0.88 0.51 1.31", "O -0.89 -0.51 0.47", "O -2.34 0.35 -1.89", "O -0.87 -2.20 -1.89", "O 0.60 0.35 -1.86", "O 0.79 0.45 3.22", "O 2.38 -0.55 0.70", "O 0.71 2.33 0.70"]}, "Bader_charges_and_volumes_in_HSE06": "Al +2.55 e and 3.6 Å³; Cu +1.22 e and 10.9 Å³; the perfect host's O -1.31 e and 13.4 Å³; the perfect host's Zn +1.31 e and 10.4 Å³", "elastic_dipole_eV": {"HSE06": [-2.0, -0.9, -3.7, 0.4, 0.8, -0.9], "DD-r²SCAN": [-2.0, -1.0, -3.5, 0.4, 0.7, -0.9], "r²SCAN": [-1.6, -2.0, -1.5, 1.0, -0.7, 0.5], "HSEsol": [-1.9, -0.7, -3.6, 0.4, 0.8, -1.0]}, "relaxation_volume_Å3": {"HSE06": -2.5, "DD-r²SCAN": -2.2, "r²SCAN": -1.8, "HSEsol": -2.1}, "relaxation_volume_with_the_Fermi_level_at_the_conduction_band_Å3": {"HSE06": 0.1, "DD-r²SCAN": 0.3, "r²SCAN": -0.2, "HSEsol": 0.2}, "slopes_of_the_formation_energy": {"meV_per_%_of_biaxial_strain": {"(0 0 1)": {"HSE06": -6, "DD-r²SCAN": -6, "r²SCAN": 21, "HSEsol": -10}}, "meV_per_%_of_strain_under_uniaxial_stress": {"[1 0 0], [1 1 0]": {"HSE06": 6, "DD-r²SCAN": 6, "r²SCAN": 1, "HSEsol": 6}, "[0 1 0]": {"HSE06": -17, "DD-r²SCAN": -17, "r²SCAN": 14, "HSEsol": -20}}}}, {"charge": 0, "net_spin_μB": 0, "structure_in_HSE06": {"point_group_within_0.1_Å": "1", "in_words": "One Cu has 2 O at 1.94 to 1.96 Å and 1 O at 2.19 Å, and lies 0.43 Å from a site of Zn, which in the perfect crystal has 4 neighbours at a mean 1.98 Å. One Al has 4 O at 1.75 to 1.80 Å, and lies on a site of Zn, which in the perfect crystal has 4 neighbours at a mean 1.98 Å.", "nearest_atoms_Å": ["Cu 0.89 1.58 0.12", "Al -0.89 -1.58 -0.12", "O -1.00 0.05 -0.73", "O 0.59 -2.44 -0.68", "O -0.88 -1.60 1.68", "O -2.35 -2.47 -0.67", "O 0.76 3.26 -0.85", "O 0.77 1.18 2.04", "O 2.42 0.29 -0.75"]}, "Bader_charges_and_volumes_in_HSE06": "Cu +0.67 e and 13.6 Å³; Al +2.55 e and 3.6 Å³", "elastic_dipole_eV": {"HSE06": [-2.1, -1.5, -1.4, -0.7, 0.2, 0.7], "DD-r²SCAN": [-2.5, -1.8, -1.7, -0.6, 0.1, 0.4], "HSEsol": [-2.4, -1.9, -1.6, -0.7, 0.2, 0.5]}, "relaxation_volume_Å3": {"HSE06": -1.8, "DD-r²SCAN": -2.0, "HSEsol": -2.0}, "slopes_of_the_formation_energy": {"meV_per_%_of_biaxial_strain": {"(0 0 1)": {"HSE06": 22, "DD-r²SCAN": 25, "HSEsol": 27}}, "meV_per_%_of_strain_under_uniaxial_stress": {"[1 0 0]": {"HSE06": 10, "DD-r²SCAN": 12, "HSEsol": 11}, "[1 1 0]": {"HSE06": -4, "DD-r²SCAN": -1, "HSEsol": -1}, "[0 1 0]": {"HSE06": 12, "DD-r²SCAN": 10, "HSEsol": 12}}}}], "levels": [{"transition": "(+1/0)", "notes": ["These charges' lowest forms are different centres, on unlike sites, along unlike axes or with their parts exchanged. So this level and its shifts hold only if the defect can move from one to the other."], "above_the_valence_band_eV": {"HSE06": 2.32, "DD-r²SCAN": 2.96, "HSEsol": 2.24}, "growth_of_its_distance_from_the_valence_band_meV_per_GPa": {"HSE06": 4, "DD-r²SCAN": 1, "HSEsol": 1}, "growth_of_its_distance_from_the_conduction_band_meV_per_GPa": {"HSE06": 12, "DD-r²SCAN": 14, "HSEsol": 13}}], "agreement_of_the_methods": "Each of the defect's volumes and slopes has 3 to 4 methods. Of the 9 that aren't close to zero, they differ on the sign of 2 (the biaxial slope for the charge +1 on (0 0 1) and the uniaxial slope for the charge +1 on [0 1 0]), and their range is a median 19% of the largest size.", "series_in_HSE06": {"hydrostatic_pressure": {"volume_change_%": [-1.5, 0.0, 1.5], "pressure_GPa": [2.25, 0.0, -2.1], "band_gap_eV": [2.559, 2.524, 2.489], "charge_+1": {"change_in_formation_energy_meV": [-35, 0, 32], "the_same_at_the_conduction_band_meV": [0, 0, -3], "mean_distance_from_Al_to_its_4_nearest_O_Å": [1.784, 1.79, 1.797], "mean_distance_from_Cu_to_its_3_nearest_O_Å": [1.92, 1.926, 1.933]}, "charge_0": {"change_in_formation_energy_meV": [-28, 0, 21], "mean_distance_from_Cu_to_its_2_nearest_O_Å": [1.952, 1.951, 1.945], "mean_distance_from_Al_to_its_4_nearest_O_Å": [1.782, 1.788, 1.794]}, "(+1/0)_between_different_centres_above_the_valence_band_eV": [2.324, 2.317, 2.306]}, "biaxial_strain_on_(0 0 1)": {"strain_%": [-2.0, -1.0, 0.0, 1.0, 2.0], "stress_GPa": [-4.88, -2.39, 0.0, 2.27, 4.43], "volume_change_per_unit_strain": 1.04, "band_gap_eV": [2.508, 2.519, 2.524, 2.523, 2.516], "rise_of_the_valence_top_beyond_its_mean_slope_meV": [2, 1, 0, 1, 3], "charge_+1": {"change_in_formation_energy_meV": [9, 6, 0, -8, -18], "the_same_at_the_conduction_band_meV": [-7, 1, 0, -9, -26], "mean_distance_from_Al_to_its_4_nearest_O_Å": [1.78, 1.785, 1.79, 1.796, 1.801], "mean_distance_from_Cu_to_its_3_nearest_O_Å": [1.927, 1.926, 1.926, 1.928, 1.93]}, "charge_0": {"change_in_formation_energy_meV": [-65, -27, 0, 16, 22], "mean_distance_from_Cu_to_its_2_nearest_O_Å": [1.949, 1.951, 1.951, 1.956, 1.961], "mean_distance_from_Al_to_its_4_nearest_O_Å": [1.78, 1.784, 1.788, 1.792, 1.796]}, "(+1/0)_between_different_centres_above_the_valence_band_eV": [2.243, 2.284, 2.317, 2.341, 2.357]}, "uniaxial_stress_along_[1 0 0]_unless_another_is_named": {"strain_%": [-1.0, 0.0, 1.0], "stress_GPa": [-1.33, 0.0, 1.3], "volume_change_per_unit_strain": 0.29, "band_gap_eV": [2.506, 2.524, 2.507], "rise_of_the_valence_top_beyond_its_mean_slope_meV": [17, 0, 16], "charge_+1": {"direction": ["[1 0 0]", null, "[0 1 0]"], "change_in_formation_energy_meV": [12, 0, -0.0], "the_same_at_the_conduction_band_meV": [-7, 0, -17], "mean_distance_from_Al_to_its_4_nearest_O_Å": [1.789, 1.79, 1.792], "mean_distance_from_Cu_to_its_3_nearest_O_Å": [1.926, 1.926, 1.927]}, "charge_0": {"direction": ["[0 1 0]", null, "[1 1 0]"], "change_in_formation_energy_meV": [-13, 0, -6], "mean_distance_from_Cu_to_its_2_nearest_O_Å": [1.945, 1.951, 1.947], "mean_distance_from_Al_to_its_4_nearest_O_Å": [1.787, 1.788, 1.789]}, "(+1/0)_between_different_centres_above_the_valence_band_eV": [2.293, 2.317, 2.312]}}, "run_times": ["HSE06 relaxation and search for lower states of the perfect supercell, in the DFT code (300 atoms): 42 s on one H200.", "HSE06 relaxation and search for lower states, in the DFT code, 2 runs (300 atoms): 61 to 123 s each on one H100.", "HSE06 relaxations and searches for lower states under strain of the perfect supercell, in the DFT code, 5 runs (300 atoms): 83 to 149 s each on one H200.", "HSE06 relaxations and searches for lower states under strain, in the DFT code, 2 runs (300 atoms): 411 to 799 s each on one H100.", "DD-r²SCAN relaxation and search for lower states of the perfect supercell, in the DFT code (300 atoms): 66 s on one H200.", "DD-r²SCAN relaxation and search for lower states, in the DFT code, 2 runs (300 atoms): 97 to 176 s each on one H100.", "r²SCAN relaxation and search for lower states of the perfect supercell, in the DFT code (300 atoms): 86 s on 32 vCPUs (AMD EPYC).", "r²SCAN relaxation and search for lower states, in the DFT code, 2 runs (300 atoms): 385 to 492 s each on 32 vCPUs (AMD EPYC).", "HSEsol relaxation and search for lower states of the perfect supercell, in the DFT code (300 atoms): 69 s on one H100.", "HSEsol relaxation and search for lower states, in the DFT code, 2 runs (300 atoms): 76 to 143 s each on one H100."]}